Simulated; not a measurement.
{"reaction": "Hf(CH3O)3Cp + Si(OH)2(OSiH3)2 → Hf(OSi(OH)(OSiH3)2)(CH3O)2Cp + CH3OH", "site": "Si(OH)2(OSiH3)2 stands for a geminal silanol. The surface is silica.", "what": "Exchange. It breaks Hf–O and H–O, and makes Hf–O and H–O.", "abbreviations": {"Cp": "cyclopentadienyl, C5H5"}, "about": "In area-selective deposition, unwanted growth often starts at a few sites or flaws of the surface that should stay bare. This is one first reaction at such a site, of a precursor, a fragment of one, an inhibitor, a co-reactant or a by-product. The second reactant is a small molecule that stands for one site of a surface, and its other groups only cap the bonds that would go on into the solid. It's free in the gas, so it lacks the solid's stiffness, crowding and neighbouring sites, and a cap that bends round and binds can set a value or a trend. Each molecule is taken as a monomer, though some dimerise, as many of Al's do. The entropies and rates are those of two free molecules, so they don't give a chance of sticking to a surface. The reaction was listed by rule, so the same pair may react faster in another way, and its molecules may never have been made. A complex may be held by a cap, and needn't be the lowest. Formulas show which atoms were joined at the start, and no multiple bonds.", "method": {"program": "PySCF 2.15.1, in Gaussian basis sets with density fitting. Elements beyond Kr have scalar-relativistic core potentials, and lighter ones no relativity.", "search": "The learned potential OrbMol-v2 searched each molecule's shapes, conformers and spins. It sought the path from random guesses with the bonds half made, and by drawing the free molecules together, and followed each saddle down on both sides. Isomers of one complex are taken to interconvert freely.", "structures": "The lowest few forms of each molecule and the lowest path's saddles were relaxed in ωB97X-D3(BJ), in def2-TZVP with def2-SVP on C and H. So were that path's intermediates, and the reactants' complex and the deepest one where the potential binds them by over 34 kJ/mol, in one whole spin. That functional also gave the harmonic vibrations (by finite differences), the dipoles, the Mayer bond orders and the Hirshfeld charges, whose free atoms are spherical, spin-restricted Hartree–Fock ones.", "energies": "Single points on those structures in def2-TZVPD, with no counterpoise correction. ωB97M-V is the main method, and each molecule has the spin that is lowest in it. Open shells are unrestricted, and so is a singlet saddle, pair's complex or molecule with a partly filled d shell, where ωB97X-D3(BJ) finds that lower. Those states were tested for stability only in that functional, from which the others start. The d⁰ molecules of Cr, Ru and Os were tested too, unless a doubt says otherwise, but are taken as open shells only where all four functionals prefer that by 8 kJ/mol or more, since exact exchange favours it. Other singlet molecules are restricted and untested. r²SCAN has no exact exchange, and usually puts barriers too low. Spin–orbit coupling is left out, but for the levels of free O, OH and halogen atoms, which are from separate first-order PBE0 runs in our DFT code.", "thermal_terms": "Ideal gases at 1 bar, of rigid rotors with unscaled harmonic vibrations, each in one conformer. The entropy of modes under about 100 cm⁻¹ is damped by Grimme's formula. All the methods share these terms.", "rates": "Transition-state theory from the free reactants over each saddle, with Eckart's tunnelling. That is in series with their meeting, as hard spheres 5 Å across, and with the products' parting, by detailed balance with such a meeting (or for a single product, with its falling apart at kT/h). They're forward rates, in the limit of high pressure, with any complex in a steady state. An error of 10 kJ/mol changes one eightfold at 300 °C. The shared entropies' error can be tenfold too, and isn't in the spread."}, "known_errors": ["Against measurements on small molecules, ωB97M-V missed three of our five marks. Its reaction enthalpies are off by 7 kJ/mol on average (8%) in 27 cases with no transition metal, which passed, and by 20 (24%) in 14 with one, which missed. Its 16 rates of abstraction are off threefold on average, which passed. Its 12 other rates are off twentyfold, and their changes between like cases by 106%, which missed. The worst are its only two of transition metals: Ti(NMe2)4 with NH3 is ten million times too slow, for no known reason, and Fe(CO)4 with H2, which changes spin, 20,000 times too fast. Its 20 activation energies are off by 7 kJ/mol (42%), which missed. In that order CCSD(T), which lacks that Ti case, is off by 6%, 16%, elevenfold, eightfold and 21%. Four more cases have no calculated rate. Nearly all the rates are of silanes and germanes, and none is of Mo, W, Ru, Rh or Ir, nor of an exchange between centres, a silylation, an addition to an oxo or a transfer of O.", "In 47 random cases with a rate, most of them small, a separate search from other random starts gave one over ten times higher in 1 (2%), by 300,000 times, and over ten times lower in 2.", "DFT refines only the potential's lowest saddle for a stage, unless that fails. ", "No site's model was checked against a measurement on a surface. So a small difference between two sites may be chance."], "molecules": {"Hf(CH3O)3Cp": {"spin": "singlet", "reacting_bonds": ["Hf–O 1.94 Å, order 1.02"], "charges_e": ["Hf +0.73"], "dipole_D": 1.52, "symmetry_number": 1}, "Si(OH)2(OSiH3)2": {"spin": "singlet", "reacting_bonds": ["H–O 0.96 Å, order 0.93"], "dipole_D": 1.16, "symmetry_number": 1}, "Hf(OSi(OH)(OSiH3)2)(CH3O)2Cp": {"spin": "singlet", "reacting_bonds": ["Hf–O 1.99 Å, order 0.85"], "charges_e": ["Hf +0.75"], "dipole_D": 2.31, "symmetry_number": 1}, "CH3OH": {"spin": "singlet", "reacting_bonds": ["H–O 0.96 Å, order 0.98"], "dipole_D": 1.78, "symmetry_number": 1}}, "reaction_enthalpy_at_298_K_kJ_mol": {"ωB97M-V": -38.1, "PW6B95-D3(BJ)": -42.3, "PBE0-D3(BJ)": -36.6, "r²SCAN-D4": -32.5, "range": "9.8 kJ/mol, 26% of their mean size", "signs": "agree"}, "of_which_zero_point_kJ_mol": 3.4, "reaction_entropy_at_298_K_J_mol_K": -49.1, "ωB97M-V_reaction_free_energy_at_1_bar_kJ_mol": {"100 °C": -19.8, "200 °C": -15.1, "300 °C": -10.3, "400 °C": -5.5}, "paths": [{"whole_spin": "singlet", "tries": 224, "path": "The lowest found. A lower one may exist.", "stages": [{"saddle_between": "the reactants' complex and the products' complex, by descents on the potential, whose saddle is like this one", "imaginary_mode_cm-1": "690i", "enthalpy_over_the_free_reactants_at_298_K_kJ_mol": {"ωB97M-V": -55.1, "PW6B95-D3(BJ)": -52.7, "PBE0-D3(BJ)": -48.5, "r²SCAN-D4": -52.1, "range": "6.6 kJ/mol, 13% of their mean size", "signs": "agree"}, "of_which_zero_point_kJ_mol": 2.0, "entropy_at_298_K_J_mol_K": -254.7, "parting": ["Hf–O 2.14 Å, order 0.64", "H–O 1.14 Å, order 0.51"], "forming": ["Hf–O 2.24 Å, order 0.49", "H–O 1.27 Å, order 0.38"], "charge_on_the_first_reactants_atoms_e": 0.11, "structure_Å": "Hf 0.00 0.00 0.00; C -0.38 -2.10 2.46; H -0.20 -1.70 3.47; H 0.10 -3.09 2.39; H -1.47 -2.24 2.34; O 0.12 -1.23 1.49; C 0.74 1.73 2.67; H 1.84 1.61 2.77; H 0.46 2.71 3.10; H 0.26 0.93 3.27; O 0.33 1.64 1.33; C 1.53 -2.34 -1.19; H 0.69 -2.82 -1.73; H 2.46 -2.59 -1.73; H 1.59 -2.79 -0.18; O 1.37 -0.95 -1.12; C -2.49 0.02 0.22; H -2.91 0.09 1.23; C -2.16 -1.17 -0.47; H -2.28 -2.19 -0.09; C -1.63 -0.82 -1.73; H -1.25 -1.50 -2.49; C -1.62 0.60 -1.82; H -1.23 1.19 -2.65; C -2.16 1.12 -0.62; H -2.26 2.17 -0.36; O 2.63 3.50 -2.01; H 3.38 3.74 -2.56; Si 2.31 1.91 -1.82; O 1.04 1.81 -0.82; H 0.91 2.08 0.28; O 1.94 1.25 -3.25; Si 2.03 -0.22 -3.96; H 2.33 0.02 -5.40; H 3.12 -1.05 -3.39; H 0.74 -0.94 -3.89; O 3.61 1.17 -1.19; Si 3.92 0.10 0.02; H 4.13 -1.27 -0.49; H 5.17 0.54 0.69; H 2.83 0.12 1.04"}], "lowest_complexes_found": [{"what": "the products' complex", "enthalpy_over_the_free_reactants_at_298_K_kJ_mol": {"ωB97M-V": -91.0, "PW6B95-D3(BJ)": -89.0, "PBE0-D3(BJ)": -76.9, "r²SCAN-D4": -79.3, "range": "14.1 kJ/mol, 17% of their mean size", "signs": "agree"}, "entropy_at_298_K_J_mol_K": -252.2, "parting": ["Hf–O 2.39 Å, order 0.36", "H–O 3.33 Å, order 0.00"], "forming": ["Hf–O 2.00 Å, order 0.84", "H–O 0.97 Å, order 0.89"], "charge_on_the_first_reactants_atoms_e": 0.22}, {"what": "the reactants' complex", "enthalpy_over_the_free_reactants_at_298_K_kJ_mol": {"ωB97M-V": -74.1, "PW6B95-D3(BJ)": -71.2, "PBE0-D3(BJ)": -67.8, "r²SCAN-D4": -66.9, "range": "7.2 kJ/mol, 10% of their mean size", "signs": "agree"}, "entropy_at_298_K_J_mol_K": -264.8, "parting": ["Hf–O 2.00 Å, order 0.85", "H–O 0.98 Å, order 0.86"], "forming": ["Hf–O 3.54 Å, order 0.06", "H–O 1.75 Å, order 0.08"], "other_bonds_between_the_two": ["Hf–O 2.25 Å, order 0.33", "O–Si 1.90 Å, order 0.58"], "charge_on_the_first_reactants_atoms_e": 0.22}]}], "rates": {"°C": [100, 200, 300, 400], "log10_rate_constant_cm3_per_molecule_and_s": {"ωB97M-V": [-11.9, -13.3, -14.1, -14.6], "PW6B95-D3(BJ)": [-12.2, -13.5, -14.3, -14.8], "PBE0-D3(BJ)": [-12.8, -14.0, -14.7, -15.1], "r²SCAN-D4": [-12.3, -13.6, -14.4, -14.9], "range": [0.9, 0.7, 0.6, 0.5]}, "ωB97M-V_log10_chance_per_collision": [-2.2, -3.6, -4.5, -5.1], "ωB97M-V_limited_at_300_°C_by": "a saddle", "ωB97M-V_tunnelling_factor_at_the_highest_saddle": [1.0, 1.0, 1.0, 1.0]}, "doubts": ["Some of these results are doubtful; see the notes after them."], "notes_on_the_results": {"doubts": ["Its highest saddle lies below the free reactants in electronic energy, where transition-state theory overstates the rate. No barrier was sought on the way into the complex before it."]}, "run_times": ["search over shapes, conformers and spins, with the learned potential OrbMol-v2, 2 runs (26 to 35 atoms): 138 to 394 s each on 16 vCPUs (AMD EPYC).", "ωB97X-D3(BJ) relaxations and vibrations, and single points in four functionals, in PySCF (26 atoms): 2,390 s on 16 vCPUs (AMD EPYC).", "search over shapes, conformers and spins, with the learned potential OrbMol-v2, 2 runs (6 to 15 atoms): 12 to 82 s each on 4 vCPUs (AMD EPYC).", "ωB97X-D3(BJ) relaxations and vibrations, and single points in four functionals, in PySCF (15 atoms): 1,181 s on 8 vCPUs (AMD EPYC).", "ωB97X-D3(BJ) relaxations and vibrations, and single points in four functionals, in PySCF (35 atoms): 8,628 s on 32 vCPUs (AMD EPYC).", "ωB97X-D3(BJ) relaxations and vibrations, and single points in four functionals, in PySCF (6 atoms): 31 s on 4 vCPUs (AMD EPYC).", "search for a reaction's path, with the learned potential OrbMol-v2, 2 runs (41 atoms): 3,671 to 4,092 s each on 16 vCPUs (AMD EPYC).", "ωB97X-D3(BJ) saddle search and vibrations, and single points in four functionals, in PySCF (41 atoms): 10,647 s on 32 vCPUs (Intel Xeon).", "ωB97X-D3(BJ) relaxation of a complex, its vibrations, and single points in four functionals, in PySCF, 2 runs (41 atoms): 12,436 to 13,731 s each on 32 vCPUs (AMD EPYC)."]}